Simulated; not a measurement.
{"material": "Amm2 BaTiO₃(010) on F-43m CdTe(110)", "family": "junctions of semiconductors and insulators", "design": {"substrate": "CdTe", "film": "BaTiO3 Amm2", "fit": 1}, "method": "One abrupt interface between two stoichiometric slabs in vacuum, at 0 K, with the film strained to the substrate. Indices are on the axes of each space group's standard setting. Each crystal was relaxed beforehand in r²SCAN+rVV10 in VASP. The learned potential PET-MAD ranked its faces and endings, and with D3 chose the arrangement, and but for magnetic metals and some other magnets set the film's thinning and inner displacements and each slab's far face, which DFT holds as they are. r²SCAN+rVV10 in our DFT code (PAW, 480 eV, dipole correction) relaxed up to 6 Å on each side of the interface, and the same atoms of each slab alone, for up to three pairs of endings. The values are those of the pair with the highest work of separation less the cost of its two cuts, which is the potential's less what the bare slabs gain in DFT. Band edges are those of the unstrained bulk crystals in HSE06, plus any spin–orbit shift from r²SCAN in VASP, lined up by the atoms' potentials in each slab's middle, and followed to the interface along any field there.", "check_against_measurements": {"summary": "The valence offsets were compared with published measurements on 103 pairs, whatever face was measured, and the conduction offsets on 40, many of them derived from measured gaps. They were 0.91 and 0.93 eV off (root mean square). Half of the valence offsets were within 0.38 eV, but 19 missed by over 1 eV, and the worst by 3.9 eV. Sorted afterwards, those with a face that is said to be made neutral by a partly filled plane, or with a warning of a field, did no better than predicting no change, and those with a gap of over 6 eV were about 1.2 eV off. The work and the dipole are unchecked. About a fifth of the library was added after this comparison: most of its magnets, ordered alloys and semimetals, every crystal of over 24 atoms, and those with Pr, Nd or a noble gas.", "properties": {"valence offset": {"bar": "missed, with a mean error in a change of 0.92 eV, against a bar of 0.35 and 1.76 for predicting no change", "least_change_taken_as_resolved": "0.95 eV"}, "conduction offset": {"bar": "missed, with a mean error in a change of 0.70 eV, against a bar of 0.35 and 1.42 for predicting no change", "least_change_taken_as_resolved": "0.95 eV"}}}, "known_limit": "Our DFT code often warns that a k-mesh, which is shifted off Γ, lacks the crystal's symmetry. For 107 bulk crystals with that warning, the HSE06 gaps were within 0.1 eV of VASP's. Its effect on the slabs is untested.", "warnings": ["Nothing tests how far the two crystals would react in time, or whether this interface could be grown. Other faces, endings or oxygen contents can give very different values."], "caution": "Some of these results are doubtful; see the notes after them.", "substrate": {"formula": "CdTe", "space_group": "F-43m", "lattice_lengths_A": [6.527, 6.527, 6.527], "face": "(110)", "cells_in_the_ending": 1, "outer_planes_before_relaxing": "CdTe, CdTe at 2.3 Å", "on_the_relaxed_bare_face": "each element's outermost atom lies at a depth of 0.0 Å for Te and 0.8 Å for Cd", "hse06_gap_eV": 1.29, "r2scan_rvv10_gap_without_spin_orbit_coupling_eV": 1.17, "spin_orbit_coupling_included": true, "bare_ionisation_energy_eV": 5.45, "bare_electron_affinity_eV": 4.16}, "film": {"formula": "BaTiO3", "space_group": "Amm2", "lattice_lengths_A": [3.972, 5.668, 5.683], "face": "(010)", "cells_in_the_ending": 1, "outer_planes_before_relaxing": "O, BaTiO at 1.4 Å, O₂ at 2.8 Å (the cut goes through a plane of O₂, and leaves it partly filled, with O)", "on_the_relaxed_bare_face": "each element's outermost atom lies at a depth of 0.0 Å for O, 1.0 Å for Ba and 1.2 Å for Ti", "note": "The lattice lengths are the unstrained crystal's, and the bare levels the strained film's.", "hse06_gap_eV": 3.52, "r2scan_rvv10_gap_without_spin_orbit_coupling_eV": 2.44, "spin_orbit_coupling_included": true, "bare_ionisation_energy_eV": 7.01, "bare_electron_affinity_eV": 3.49}, "fit": "4 cells of BaTiO₃(010) on 3 of CdTe(110), with [100] along [1-1-2], in 90.4 Å² and 200 atoms; the film is strained by +0.6% and −0.5% in the plane and +0.3% along its normal", "values": {"valence_offset_eV": -2.09, "conduction_offset_eV": 0.13, "work_of_separation_J_per_m2": 0.4, "shortest_distance_across_A": 2.2, "interface_dipole_eV": -0.54, "alignment": "between types I and II, as the two conduction edges are nearly level"}, "standard_errors": {}, "definitions": {"valence_offset_eV": "The film's valence edge less the substrate's.", "conduction_offset_eV": "The film's conduction edge less the substrate's.", "work_of_separation_J_per_m2": "The energy to part the interface into two relaxed slabs, with the film still strained.", "shortest_distance_across_A": "The shortest distance between an atom of the substrate and one of the film.", "interface_dipole_eV": "How far joining raises the film's levels against the substrate's, from where a common vacuum level puts them."}, "search": ["the learned potential PET-MAD, with D3's dispersion, relaxed 32 placings, and has a work of separation of 0.44 J/m² for this one", "CdTe ends, before relaxing and in one cell of its face, in CdTe, CdTe at 2.3 Å", "BaTiO₃ ends, before relaxing and in one cell of its face, in O, BaTiO at 1.4 Å, O₂ at 2.8 Å (the cut goes through a plane of O₂, and leaves it partly filled, with O)"], "other_endings": [], "bonding": "shortest distance across 2.20 Å (O–Cd, the film's atom first); contacts within 1.17 times their covalent radii and 0.7 Å of both atoms' shortest: O–Cd 2.2 per nm² at 2.20–2.29 Å, Ti–Te 1.1 per nm² at 3.33 Å, Ba–Te 3.3 per nm² at 3.49–3.75 Å", "structure": {"cell_A": [[4.615, 6.527, 0.0], [-9.23, 6.527, 0.0], [0.0, 0.0, 56.0]], "symbols": "Cd Te Cd Te Cd Te Cd Te Cd Te Cd Te Cd Te Cd Te Cd Te Cd Te Cd Te Cd Te Cd Te Cd Te Cd Te Cd Te Cd Te Cd Te Cd Te Cd Te Cd Te Cd Te Cd Te Cd Te Cd Te Cd Te Cd Te Cd Te Cd Te Cd Te O Ba Ti O O O Ba Ti O O O Ba Ti O O O Ba Ti O O O Ba Ti O O O Ba Ti O O O Ba Ti O O O Ba Ti O O O Ba Ti O O O Ba Ti O O O Ba Ti O O O Ba Ti O O O Ba Ti O O O Ba Ti O O O Ba Ti O O O Ba Ti O O O Ba Ti O O O Ba Ti O O O Ba Ti O O O Ba Ti O O O Ba Ti O O O Ba Ti O O O Ba Ti O O O Ba Ti O O O Ba Ti O O O Ba Ti O O O Ba Ti O O O Ba Ti O O", "substrate_atoms": 60, "positions_from_the_learned_potential_A": [[-2.31, 10.26, 7.57], [-4.62, 11.57, 6.76], [-4.62, 6.46, 9.18], [-2.31, 8.11, 9.31], [-2.31, 9.79, 11.57], [-4.62, 11.42, 11.57], [-4.62, 13.05, 13.88], [-2.31, 8.16, 13.88], [-2.31, 9.79, 16.19], [-4.62, 11.42, 16.19], [-4.62, 6.53, 18.5], [-2.31, 8.16, 18.5], [-2.31, 9.79, 20.8], [-4.62, 11.42, 20.8], [-4.62, 6.53, 23.11], [-2.31, 8.16, 23.11], [-2.35, 9.83, 25.38], [-4.64, 11.42, 25.37], [-4.72, 6.95, 26.83], [-2.54, 8.37, 27.75], [2.3, 3.73, 7.57], [-0.0, 5.04, 6.76], [-4.62, 12.99, 9.18], [-6.93, 8.11, 9.31], [2.31, 3.26, 11.57], [0.0, 4.9, 11.57], [0.0, 6.53, 13.88], [-6.92, 8.16, 13.88], [2.31, 3.26, 16.19], [0.0, 4.9, 16.19], [0.0, 0.0, 18.5], [-6.92, 8.16, 18.5], [-6.92, 9.79, 20.8], [0.0, 4.9, 20.8], [0.0, 0.0, 23.11], [-6.92, 8.16, 23.11], [2.17, 3.44, 25.27], [-0.11, 5.04, 25.53], [-8.95, 6.52, 27.59], [-6.93, 8.36, 27.49], [-2.31, 3.73, 7.57], [-4.62, 5.04, 6.76], [-0.0, 6.46, 9.18], [2.3, 8.11, 9.31], [-2.31, 3.26, 11.57], [-4.62, 4.9, 11.57], [-4.62, 6.53, 13.88], [2.31, 8.16, 13.88], [-2.31, 3.26, 16.19], [-4.62, 4.9, 16.19], [0.0, 6.53, 18.5], [2.31, 8.16, 18.5], [-2.31, 3.26, 20.8], [-4.62, 4.9, 20.8], [0.0, 6.53, 23.11], [2.31, 8.16, 23.11], [-2.12, 3.04, 25.63], [-4.51, 4.69, 25.32], [-0.1, 6.9, 27.71], [-2.1, 1.49, 28.03], [-5.97, 9.81, 49.24], [3.25, 5.72, 48.21], [-5.01, 9.1, 47.98], [-3.54, 10.55, 48.06], [-5.91, 9.78, 46.57], [-3.53, 8.1, 46.72], [-3.69, 10.61, 45.2], [-2.64, 7.36, 45.26], [3.31, 5.75, 45.25], [-3.6, 8.15, 43.83], [-5.9, 9.78, 43.8], [3.21, 5.72, 42.4], [-4.96, 8.98, 42.4], [-3.61, 10.64, 42.4], [-5.9, 9.78, 40.99], [-3.6, 8.15, 40.96], [-3.71, 10.62, 39.55], [-2.65, 7.35, 39.56], [3.31, 5.75, 39.55], [-3.6, 8.15, 38.15], [-5.9, 9.78, 38.12], [3.21, 5.72, 36.71], [-4.96, 8.98, 36.71], [-3.61, 10.64, 36.71], [-5.94, 9.8, 35.34], [-3.63, 8.16, 35.25], [-3.7, 10.62, 33.92], [-2.67, 7.35, 33.86], [3.3, 5.75, 33.84], [-3.58, 8.08, 32.43], [-5.9, 9.75, 32.61], [3.22, 5.81, 30.96], [-5.02, 9.15, 31.14], [-3.54, 10.52, 31.14], [-6.02, 9.97, 29.99], [-1.36, 6.55, 49.24], [-1.36, 8.98, 48.21], [-0.39, 5.84, 47.98], [1.08, 7.29, 48.06], [-1.29, 6.51, 46.57], [1.08, 4.84, 46.72], [0.93, 7.34, 45.2], [1.97, 4.09, 45.26], [-1.3, 9.01, 45.25], [1.02, 4.89, 43.83], [-1.29, 6.52, 43.8], [-1.4, 8.98, 42.4], [-0.34, 5.72, 42.4], [1.0, 7.38, 42.4], [-1.29, 6.52, 40.99], [1.02, 4.89, 40.96], [0.9, 7.35, 39.55], [1.96, 4.09, 39.56], [-1.3, 9.01, 39.55], [1.02, 4.89, 38.15], [-1.29, 6.52, 38.12], [-1.4, 8.98, 36.71], [-0.34, 5.72, 36.71], [1.0, 7.38, 36.71], [-1.31, 6.52, 35.32], [0.99, 4.9, 35.22], [0.92, 7.36, 33.9], [1.99, 4.06, 33.87], [-1.32, 9.01, 33.84], [1.08, 4.81, 32.32], [-1.36, 6.51, 32.45], [-1.38, 8.93, 30.98], [-0.33, 5.69, 31.22], [1.07, 7.38, 31.17], [-0.89, 6.26, 29.65], [-8.28, 6.55, 49.24], [0.95, 2.46, 48.21], [-7.32, 5.84, 47.98], [-5.85, 7.29, 48.06], [-8.22, 6.51, 46.57], [-5.84, 4.84, 46.72], [-5.99, 7.34, 45.2], [-4.95, 4.09, 45.26], [1.0, 2.48, 45.25], [-5.9, 4.89, 43.83], [-8.21, 6.52, 43.8], [0.9, 2.46, 42.4], [-7.27, 5.72, 42.4], [-5.92, 7.38, 42.4], [-8.21, 6.52, 40.99], [-5.9, 4.89, 40.96], [-6.02, 7.35, 39.55], [-4.96, 4.09, 39.56], [1.0, 2.48, 39.55], [-5.9, 4.89, 38.15], [-8.21, 6.52, 38.12], [0.9, 2.46, 36.71], [-7.27, 5.72, 36.71], [-5.92, 7.38, 36.71], [-8.23, 6.52, 35.33], [-5.93, 4.9, 35.22], [-6.0, 7.34, 33.89], [-4.94, 4.09, 33.83], [1.01, 2.48, 33.88], [-5.82, 4.86, 32.32], [-8.22, 6.52, 32.47], [0.91, 2.4, 30.74], [-7.29, 5.77, 31.14], [-5.88, 7.32, 30.99], [-8.26, 6.32, 29.74], [-3.67, 3.29, 49.24], [-3.67, 5.72, 48.21], [-2.7, 2.58, 47.98], [-1.23, 4.03, 48.06], [-3.6, 3.25, 46.57], [-1.23, 1.58, 46.72], [-1.38, 4.08, 45.2], [-0.33, 0.83, 45.26], [-3.61, 5.75, 45.25], [-1.29, 1.62, 43.83], [-3.6, 3.26, 43.8], [-3.71, 5.72, 42.4], [-2.65, 2.46, 42.4], [-1.3, 4.11, 42.4], [-3.6, 3.26, 40.99], [-1.29, 1.62, 40.96], [-1.4, 4.09, 39.55], [-0.34, 0.82, 39.56], [-3.61, 5.75, 39.55], [-1.29, 1.62, 38.15], [-3.6, 3.26, 38.12], [-3.71, 5.72, 36.71], [-2.65, 2.46, 36.71], [-1.3, 4.11, 36.71], [-3.63, 3.26, 35.35], [-1.32, 1.64, 35.25], [-1.4, 4.06, 33.92], [-0.35, 0.85, 33.85], [-3.62, 5.74, 33.87], [-1.2, 1.61, 32.43], [-3.58, 3.26, 32.6], [-3.64, 5.8, 30.84], [-2.76, 2.61, 31.08], [-1.28, 4.01, 31.1], [-3.85, 3.43, 29.97]], "relaxed_positions_A": [[-2.31, 10.26, 7.57], [-4.62, 11.57, 6.76], [-4.62, 6.46, 9.18], [-2.31, 8.11, 9.31], [-2.31, 9.79, 11.57], [-4.62, 11.42, 11.57], [-4.62, 13.05, 13.88], [-2.31, 8.16, 13.88], [-2.31, 9.79, 16.19], [-4.62, 11.42, 16.19], [-4.62, 6.53, 18.5], [-2.31, 8.16, 18.5], [-2.31, 9.79, 20.8], [-4.62, 11.42, 20.8], [-4.62, 6.53, 23.11], [-2.31, 8.16, 23.11], [-2.35, 9.85, 25.35], [-4.66, 11.41, 25.35], [-4.69, 6.97, 26.83], [-2.53, 8.42, 27.75], [2.3, 3.73, 7.57], [-0.0, 5.04, 6.76], [-4.62, 12.99, 9.18], [-6.93, 8.11, 9.31], [2.31, 3.26, 11.57], [0.0, 4.9, 11.57], [0.0, 6.53, 13.88], [-6.92, 8.16, 13.88], [2.31, 3.26, 16.19], [0.0, 4.9, 16.19], [0.0, 0.0, 18.5], [-6.92, 8.16, 18.5], [-6.92, 9.79, 20.8], [0.0, 4.9, 20.8], [0.0, 0.0, 23.11], [-6.92, 8.16, 23.11], [2.16, 3.42, 25.28], [-0.11, 5.04, 25.53], [-8.95, 6.52, 27.57], [-6.92, 8.35, 27.5], [-2.31, 3.73, 7.57], [-4.62, 5.04, 6.76], [-0.0, 6.46, 9.18], [2.3, 8.11, 9.31], [-2.31, 3.26, 11.57], [-4.62, 4.9, 11.57], [-4.62, 6.53, 13.88], [2.31, 8.16, 13.88], [-2.31, 3.26, 16.19], [-4.62, 4.9, 16.19], [0.0, 6.53, 18.5], [2.31, 8.16, 18.5], [-2.31, 3.26, 20.8], [-4.62, 4.9, 20.8], [0.0, 6.53, 23.11], [2.31, 8.16, 23.11], [-2.12, 3.03, 25.63], [-4.5, 4.7, 25.32], [-0.12, 6.89, 27.73], [-2.11, 1.48, 28.03], [-5.97, 9.81, 49.23], [3.25, 5.72, 48.2], [-5.01, 9.1, 47.98], [-3.54, 10.55, 48.05], [-5.91, 9.78, 46.56], [-3.54, 8.1, 46.71], [-3.69, 10.61, 45.2], [-2.64, 7.35, 45.26], [3.31, 5.74, 45.25], [-3.6, 8.15, 43.83], [-5.9, 9.78, 43.8], [3.21, 5.72, 42.39], [-4.96, 8.98, 42.4], [-3.61, 10.64, 42.39], [-5.91, 9.78, 40.99], [-3.6, 8.15, 40.96], [-3.71, 10.61, 39.55], [-2.65, 7.35, 39.55], [3.31, 5.74, 39.55], [-3.6, 8.15, 38.15], [-5.9, 9.78, 38.12], [3.21, 5.72, 36.71], [-4.96, 8.98, 36.71], [-3.61, 10.64, 36.71], [-5.95, 9.8, 35.34], [-3.64, 8.16, 35.26], [-3.68, 10.62, 33.91], [-2.66, 7.36, 33.87], [3.3, 5.74, 33.85], [-3.59, 8.07, 32.44], [-5.89, 9.74, 32.61], [3.25, 5.8, 30.97], [-4.99, 9.18, 31.14], [-3.56, 10.5, 31.15], [-6.03, 9.97, 30.0], [-1.36, 6.55, 49.23], [-1.36, 8.98, 48.2], [-0.39, 5.84, 47.98], [1.08, 7.29, 48.05], [-1.29, 6.51, 46.56], [1.08, 4.84, 46.71], [0.93, 7.34, 45.2], [1.97, 4.09, 45.26], [-1.3, 9.01, 45.25], [1.02, 4.89, 43.83], [-1.29, 6.52, 43.8], [-1.41, 8.98, 42.39], [-0.35, 5.72, 42.4], [1.0, 7.38, 42.39], [-1.29, 6.52, 40.99], [1.02, 4.88, 40.96], [0.9, 7.35, 39.55], [1.96, 4.09, 39.55], [-1.31, 9.01, 39.55], [1.02, 4.89, 38.15], [-1.29, 6.52, 38.12], [-1.41, 8.98, 36.71], [-0.35, 5.72, 36.71], [1.0, 7.38, 36.71], [-1.31, 6.52, 35.32], [0.99, 4.9, 35.22], [0.93, 7.36, 33.91], [1.99, 4.06, 33.87], [-1.33, 9.0, 33.85], [1.07, 4.8, 32.33], [-1.36, 6.51, 32.46], [-1.38, 8.94, 31.0], [-0.28, 5.76, 31.22], [1.03, 7.34, 31.17], [-0.95, 6.25, 29.66], [-8.28, 6.55, 49.23], [0.95, 2.45, 48.2], [-7.32, 5.84, 47.98], [-5.85, 7.29, 48.05], [-8.22, 6.51, 46.56], [-5.84, 4.84, 46.71], [-6.0, 7.34, 45.2], [-4.95, 4.09, 45.26], [1.0, 2.48, 45.25], [-5.91, 4.89, 43.83], [-8.21, 6.52, 43.8], [0.9, 2.46, 42.39], [-7.27, 5.72, 42.4], [-5.92, 7.38, 42.39], [-8.21, 6.52, 40.99], [-5.9, 4.88, 40.96], [-6.02, 7.35, 39.55], [-4.96, 4.09, 39.55], [1.0, 2.48, 39.55], [-5.91, 4.89, 38.15], [-8.21, 6.52, 38.12], [0.9, 2.46, 36.71], [-7.27, 5.72, 36.71], [-5.92, 7.38, 36.71], [-8.23, 6.52, 35.33], [-5.94, 4.9, 35.23], [-6.0, 7.34, 33.89], [-4.93, 4.09, 33.83], [1.0, 2.48, 33.87], [-5.83, 4.84, 32.34], [-8.22, 6.53, 32.47], [0.91, 2.42, 30.79], [-7.25, 5.83, 31.13], [-5.91, 7.28, 31.0], [-8.28, 6.31, 29.75], [-3.67, 3.29, 49.23], [-3.67, 5.72, 48.2], [-2.7, 2.57, 47.98], [-1.23, 4.02, 48.05], [-3.6, 3.25, 46.56], [-1.23, 1.57, 46.71], [-1.38, 4.08, 45.2], [-0.33, 0.83, 45.26], [-3.61, 5.74, 45.25], [-1.29, 1.62, 43.83], [-3.6, 3.25, 43.8], [-3.71, 5.72, 42.39], [-2.65, 2.45, 42.4], [-1.31, 4.11, 42.39], [-3.6, 3.25, 40.99], [-1.29, 1.62, 40.96], [-1.41, 4.09, 39.55], [-0.35, 0.82, 39.55], [-3.61, 5.74, 39.55], [-1.29, 1.62, 38.15], [-3.6, 3.25, 38.12], [-3.71, 5.72, 36.71], [-2.65, 2.45, 36.71], [-1.31, 4.11, 36.71], [-3.64, 3.26, 35.35], [-1.33, 1.64, 35.26], [-1.4, 4.07, 33.9], [-0.35, 0.84, 33.86], [-3.63, 5.73, 33.88], [-1.22, 1.59, 32.44], [-3.59, 3.24, 32.61], [-3.61, 5.8, 30.84], [-2.74, 2.63, 31.08], [-1.31, 4.0, 31.12], [-3.85, 3.42, 29.99]], "largest_force_eV_per_A": 0.07}, "notes_on_the_results": {"warnings": ["In the slab of BaTiO₃, the elements' potentials have shifted from the bulk's by amounts that differ by 0.25 eV, and their mean places its edges.", "BaTiO₃'s bare levels, and so the dipole, are those of its partly filled plane, and may be far from a real surface's. So may the line-up, where the crystals hardly bond."]}, "run_times": ["structure search with the learned potential PET-MAD and D3 (200 atoms): 630 s on 16 vCPUs (AMD EPYC).", "r²SCAN+rVV10 potentials and edges of a bulk crystal in our DFT code, 2 runs (2 to 5 atoms): 4 to 17 s each on 16 vCPUs (AMD EPYC, Intel Xeon).", "HSE06 band edges of a bulk crystal in our DFT code, 2 runs (2 to 5 atoms): 9 to 19 s each on 16 vCPUs (AMD EPYC, Intel Xeon).", "r²SCAN+rVV10 relaxation of a slab in our DFT code, 3 runs (60 to 200 atoms): 24 to 469 s each on 16 vCPUs (AMD EPYC).", "r²SCAN+rVV10 single point of a slab in our DFT code, 3 runs (60 to 200 atoms): 40 to 672 s each on 16 vCPUs (AMD EPYC)."]}